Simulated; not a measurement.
{"title": "Ordered monolayers of R–COOH (R = biphenyl-4-yl) on bare rutile SnO₂(110)", "method": "Plane-wave PAW DFT in VASP 6.6.1, at 0 K with no vibrations. rev-vdW-DF2 relaxed the structures, and r²SCAN+rVV10, optB88-vdW and BEEF-vdW are single points on those. The three vdW-DFs use VASP's recommended PAW datasets at 500 eV, and r²SCAN+rVV10 harder ones at 600 eV. The single points have real-space projectors, a dipole correction and on a metal a finer mesh of k-points than the relaxations. Smearing is Gaussian, of 0.15 eV on a metal and otherwise 0.03, and energies are extrapolated to none. At each density, rigid molecules with extended chains were packed from random starts, the learned potential PET-MAD-S with D3 relaxed and varied the best of those, and DFT relaxed the lowest few. The free molecule is the lowest of up to four conformers, with its chain extended. A second search on the potential began from the lowest arrangements of the heads and their protons that it had found with ethyl tails.", "known_errors": "This kind of calculation missed our marks against measured monolayers, each of which was compared at its measured density, or else at the one with the lowest energy per molecule. For 33 layers the change of work function was off by 0.5 to 0.6 eV (69 to 87%, by the functional), mostly too negative, which is about as poor as guessing one value. Only 8 of those were measured from a clean face, and there rev-vdW-DF2 was off by 0.4 eV (56%). The tilts of 22 were off by 23° (109%), mostly too large. The thicknesses of 13 were off by 18%, and the densities of 18 by 19%, both mostly too small. The energies are unchecked. A second, harder search of 55 random layers found a packing over 0.1 eV lower for 3 of them, by up to 0.3 eV (16%). It moved their changes of work function, which depend strongly on the packing, by about 0.14 eV (12%) on average, and by up to 1.6 eV. Finer k-points moved 16 layers' energies by at most 0.02 eV (0.3% on average). The layer is a perfect crystal with at most three molecules in its cell, on a flat face. So small a cell can space the heads unevenly, which overstates a layer's crowding. A real layer has disordered chains, domains and pinholes, and may rebuild the face, as thiolates do on Cu, Ag and Au by binding adatoms. The search started from the stated form of the head, with acidic protons free to move, so another form may be lower. No barrier to forming the layer, or to its falling apart, was calculated. The energies leave out the entropy that a gas loses on binding, and any solvent, so they don't by themselves say which density forms. ", "face": {"name": "bare rutile SnO₂(110)", "made": "The slab was cut from the bulk crystal, with 4 trilayers, of which the lowest 2 are held. Its back is bare and relaxed. It keeps the lattice constants of r²SCAN+rVV10, and was relaxed again in each layer's own cell.", "caveat": "Binding on this face changes with the number of layers. On the bare slab, split water is bound about 0.1 eV (6%) more weakly than with five or six."}, "molecule": {"formula": "C₁₃H₁₀O₂", "smiles": "OC(=O)c1ccc(cc1)c1ccccc1", "R": "biphenyl-4-yl"}, "equation": "R–COOH → RCOO* + H*", "notation": "* marks what is on the face, and a negative energy is downhill from the clean face and the gas. The H* is on one of the face's anions. A tilt is from the face's normal, and the thickness runs from the clean face's highest atom to each molecule's highest, both other than H, and is averaged over the cell's molecules. The change of work function is that of the vacuum level over the face, against that under the slab. It leaves out band bending.", "layers": [{"molecules_per_nm²": 4.66, "area_per_molecule_Å²": 21.5, "molecules_in_the_cell": 2, "k_points": "3×3", "energy_of_the_equation_per_molecule_eV": {"rev-vdW-DF2": -2.51, "r²SCAN+rVV10": -2.77, "optB88-vdW": -2.87, "BEEF-vdW": -2.09}, "energy_per_area_in_rev-vdW-DF2_eV_per_nm²": -11.7, "change_of_work_function_eV": {"rev-vdW-DF2": -2.82, "r²SCAN+rVV10": -2.92, "optB88-vdW": -2.84, "BEEF-vdW": -2.78}, "tilt_of_each_tail_degrees": [1, 1], "thickness_Å": 10.7, "each_molecule's_bonds_to_the_face_Å": ["O–Sn 2.16, O–Sn 2.16", "none"], "packings_relaxed_with_the_potential": 465, "DFT's_other_packings_above_it_eV_per_molecule": [0.0, 0.12], "notes_on_the_results": {"doubts": ["Not every molecule has a bond to the face, going by distances.", "Protons moved as it relaxed. In each cell the molecules have given 1 to the face, where by the equation they give 2. The values are of the relaxed structure."]}}, {"molecules_per_nm²": 3.11, "area_per_molecule_Å²": 32.2, "molecules_in_the_cell": 2, "k_points": "2×3", "energy_of_the_equation_per_molecule_eV": {"rev-vdW-DF2": -2.79, "r²SCAN+rVV10": -3.18, "optB88-vdW": -3.13, "BEEF-vdW": -2.41}, "energy_per_area_in_rev-vdW-DF2_eV_per_nm²": -8.7, "change_of_work_function_eV": {"rev-vdW-DF2": -2.11, "r²SCAN+rVV10": -2.18, "optB88-vdW": -2.12, "BEEF-vdW": -2.05}, "tilt_of_each_tail_degrees": [42, 42], "thickness_Å": 8.1, "each_molecule's_bonds_to_the_face_Å": ["O–Sn 2.13, O–Sn 2.20", "O–Sn 2.08"], "packings_relaxed_with_the_potential": 478, "DFT's_other_packings_above_it_eV_per_molecule": [0.01, 0.18]}, {"molecules_per_nm²": 2.33, "area_per_molecule_Å²": 42.9, "molecules_in_the_cell": 1, "k_points": "3×3", "energy_of_the_equation_per_molecule_eV": {"rev-vdW-DF2": -2.9, "r²SCAN+rVV10": -3.34, "optB88-vdW": -3.26, "BEEF-vdW": -2.55}, "energy_per_area_in_rev-vdW-DF2_eV_per_nm²": -6.8, "change_of_work_function_eV": {"rev-vdW-DF2": -1.97, "r²SCAN+rVV10": -2.04, "optB88-vdW": -1.99, "BEEF-vdW": -1.94}, "tilt_of_each_tail_degrees": [57], "thickness_Å": 6.2, "each_molecule's_bonds_to_the_face_Å": ["O–Sn 2.18, O–Sn 2.19"], "packings_relaxed_with_the_potential": 202, "DFT's_other_packings_above_it_eV_per_molecule": [0.02, 0.36]}], "between_the_densities": {"molecules_per_nm²_with_the_lowest_energy_per_molecule": {"rev-vdW-DF2": 2.33, "r²SCAN+rVV10": 2.33, "optB88-vdW": 2.33, "BEEF-vdW": 2.33}, "one_density_is_within_0.05_eV_of_the_lowest_in_every_method": true, "energy_of_each_added_molecule_eV": {"from 2.33 to 3.11 per nm²": {"rev-vdW-DF2": -2.5, "r²SCAN+rVV10": -2.7, "optB88-vdW": -2.8, "BEEF-vdW": -2.0}, "from 3.11 to 4.66 per nm²": {"rev-vdW-DF2": -2.0, "r²SCAN+rVV10": -2.0, "optB88-vdW": -2.3, "BEEF-vdW": -1.4}}, "note": "An added molecule's energy is a small difference between two layers, which magnifies their errors several times."}, "structure_of_one_layer": {"molecules_per_nm²": 3.11, "cell_Å": [[-9.087, 1.833, 0.0], [1.224, -7.332, 0.0], [0.0, 0.0, 42.0]], "atoms_Å": ["O -4.55 0.92 1.00 held", "Sn -2.62 -1.83 2.57 held", "Sn -2.01 -5.50 2.16 held", "O -2.03 0.10 2.29 held", "O -3.22 -3.77 2.29 held", "O -4.55 0.92 3.62 held", "O -2.62 -1.83 4.56 held", "Sn -4.55 0.92 5.63 held", "Sn -3.93 -2.75 5.90 held", "O -2.76 -4.42 5.74 held", "O -1.26 -6.58 5.75 held", "O -2.62 -1.83 7.17 held", "O -4.55 0.92 7.78", "Sn -2.63 -1.83 9.25", "Sn -2.02 -5.50 9.10", "O -2.06 0.15 9.18", "O -3.19 -3.82 9.17", "O -4.55 0.91 10.47", "O -0.02 -0.02 11.33", "Sn -4.53 0.90 12.56", "Sn -3.89 -2.73 12.72", "O -2.75 -4.45 12.60", "O -1.24 -6.53 12.59", "O -2.56 -1.87 13.95", "O -0.70 -4.58 1.00 held", "Sn -0.00 -0.00 2.57 held", "Sn 0.61 -3.67 2.16 held", "O -7.27 -3.56 2.29 held", "O -0.60 -1.94 2.29 held", "O -0.70 -4.58 3.62 held", "O -0.00 0.00 4.56 held", "Sn -0.70 -4.58 5.63 held", "Sn -1.31 -0.92 5.90 held", "O -0.14 -2.59 5.74 held", "O -7.72 -2.91 5.75 held", "O -0.00 -0.00 7.17 held", "O -0.70 -4.59 7.77", "Sn -0.01 0.00 9.25", "Sn 0.61 -3.66 9.09", "O -7.30 -3.52 9.21", "O -0.57 -1.98 9.18", "O -0.71 -4.58 10.42", "O -5.18 -3.66 11.33", "Sn -0.70 -4.55 12.49", "Sn -1.36 -0.94 12.65", "O -0.13 -2.57 12.41", "O -7.72 -2.94 12.44", "O -0.00 0.04 13.99", "O -7.17 -0.92 1.00 held", "Sn -5.24 -3.67 2.57 held", "Sn -5.86 -0.00 2.16 held", "O -4.65 -1.73 2.29 held", "O -5.84 -5.60 2.29 held", "O -7.17 -0.92 3.62 held", "O -5.24 -3.67 4.56 held", "Sn -7.17 -0.92 5.63 held", "Sn -6.56 -4.58 5.90 held", "O -6.61 1.08 5.74 held", "O -5.10 -1.08 5.75 held", "O -5.24 -3.67 7.17 held", "O -7.17 -0.91 7.77", "Sn -5.24 -3.66 9.26", "Sn -5.86 0.00 9.10", "O -4.69 -1.68 9.16", "O -5.81 -5.64 9.23", "O -7.15 -0.92 10.44", "O -2.68 -1.80 11.27", "Sn -7.18 -0.95 12.51", "Sn -6.53 -4.59 12.57", "O -6.62 1.03 12.69", "O -5.14 -1.08 12.67", "O -5.29 -3.69 13.98", "O -9.45 -2.52 14.58", "C -8.37 -2.10 15.15", "O -7.53 -1.25 14.66", "C -8.08 -2.71 16.47", "C -9.07 -3.50 17.08", "C -8.75 -4.26 18.20", "C -7.44 -4.28 18.71", "C -6.48 -3.45 18.12", "C -6.79 -2.66 17.01", "C -7.07 -5.22 19.78", "C -7.58 -6.53 19.78", "C -7.21 -7.45 20.76", "C -6.32 -7.08 21.77", "C -5.80 -5.78 21.78", "C -6.17 -4.86 20.80", "H -10.07 -3.53 16.65", "H -9.53 -4.88 18.66", "H -5.45 -3.47 18.48", "H -6.02 -2.07 16.52", "H -8.26 -6.84 18.98", "H -7.61 -8.47 20.73", "H -6.03 -7.79 22.54", "H -5.11 -5.47 22.57", "H -5.76 -3.85 20.82", "O -4.72 -5.35 15.85", "C -3.81 -6.21 15.72", "O -3.15 -6.46 14.64", "C -3.37 -7.05 16.88", "C -2.42 -8.05 16.67", "C -2.00 -8.86 17.71", "C -2.52 -8.70 19.01", "C -3.49 -7.70 19.21", "C -3.91 -6.88 18.17", "C -2.06 -9.58 20.11", "C -1.62 -10.89 19.84", "C -1.16 -11.72 20.87", "C -1.14 -11.26 22.18", "C -1.59 -9.96 22.47", "C -2.05 -9.14 21.44", "H -2.00 -8.21 15.67", "H -1.24 -9.63 17.51", "H -3.95 -7.57 20.20", "H -4.68 -6.12 18.33", "H -1.65 -11.28 18.82", "H -0.82 -12.73 20.63", "H -0.78 -11.90 22.99", "H -1.57 -9.59 23.49", "H -2.37 -8.12 21.67", "H -4.98 -4.34 14.74", "H 0.42 -0.49 14.70"]}, "run_times": ["rev-vdW-DF2 relaxation of a molecule in VASP, with the learned potential PET-MAD-S choosing the steps, 2 runs (25 atoms): 323 to 347 s each on 32 vCPUs (AMD EPYC).", "single points of a molecule in VASP, in rev-vdW-DF2, optB88-vdW, BEEF-vdW (25 atoms): 504 s on 32 vCPUs (AMD EPYC).", "single points of a molecule in VASP, in r²SCAN+rVV10 (25 atoms): 459 s on 32 vCPUs (AMD EPYC).", "search over packings with the learned potential PET-MAD-S and D3, 12 runs (70 to 122 atoms): 786 to 2,185 s each on 32 vCPUs (AMD EPYC, Intel Xeon).", "rev-vdW-DF2 relaxation in VASP, with the learned potential PET-MAD-S choosing the steps, 12 runs (72 to 122 atoms): 635 to 2,656 s each on 32 vCPUs (AMD EPYC, Intel Xeon).", "rev-vdW-DF2 relaxation in VASP, with the learned potential PET-MAD-S choosing the steps, 4 runs (48 atoms): 610 to 920 s each on 16 vCPUs (AMD EPYC).", "single points in VASP, in rev-vdW-DF2, optB88-vdW, BEEF-vdW, 4 runs (72 to 122 atoms): 426 to 1,016 s each on 32 vCPUs (AMD EPYC, Intel Xeon).", "single points in VASP, in r²SCAN+rVV10, 6 runs (48 to 122 atoms): 1,171 to 3,984 s each on 32 vCPUs (AMD EPYC, Intel Xeon).", "single points in VASP, in rev-vdW-DF2, with spin, 3 runs (73 to 122 atoms): 600 to 1,281 s each on 32 vCPUs (AMD EPYC).", "single points in VASP, in rev-vdW-DF2, optB88-vdW, BEEF-vdW, 2 runs (48 atoms): 855 to 1,144 s each on 16 vCPUs (AMD EPYC, Intel Xeon).", "search over packings with the learned potential PET-MAD-S and D3, 6 runs (59 to 73 atoms): 271 to 594 s each on 16 vCPUs (AMD EPYC, Intel Xeon)."]}